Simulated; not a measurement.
{"material": "C2/m TaAs₂(100) on P6₃mc ZnS(0001)A [4H polytype]", "family": "metals on semiconductors and insulators", "design": {"substrate": "ZnS P6_3mc", "film": "TaAs2", "fit": 1}, "method": "One abrupt interface between two stoichiometric slabs in vacuum, at 0 K, with the film strained to the substrate. Indices are on the axes of each space group's standard setting. Each crystal was relaxed beforehand in r²SCAN+rVV10 in VASP. The learned potential PET-MAD ranked its faces and endings, and with D3 chose the arrangement, and but for magnetic metals and some other magnets set the film's thinning and inner displacements and each slab's far face, which DFT holds as they are. r²SCAN+rVV10 in our DFT code (PAW, 480 eV, dipole correction) relaxed up to 6 Å on each side of the interface, and the same atoms of each slab alone, for up to three pairs of endings. The values are those of the pair with the highest work of separation less the cost of its two cuts, which is the potential's less what the bare slabs gain in DFT. Band edges are those of the unstrained bulk crystals in HSE06, plus any spin–orbit shift from r²SCAN in VASP, lined up by the atoms' potentials in each slab's middle, and followed to the interface along any field there.", "check_against_measurements": {"summary": "The barriers were compared with published measurements on 249 pairs, whatever face was measured and with a pair's two barriers related by its measured gap, and were 0.45 eV off for electrons and 0.53 for holes (root mean square), with the largest misses on wide gaps. Their differences between two substrates under one metal beat predicting none, though for electrons only narrowly without the gaps of over 5 eV, but those between two metals on one substrate didn't: they were 0.44 eV off against 0.38, though 70% of those measured at 0.2 eV or more had the right sign. The works were compared with those of 62 pairs, mostly from liquid drops on ceramics or glass and then raised by 28% (the median by which the solid metals' calculated surface energies exceed their liquids' measured surface tensions), and were 0.76 J/m² too high on average, most of all on nitrides, SiC and diamond, and their differences were worse than predicting none (1.04 against 0.54 J/m²). The dipole is unchecked. Where two metals' barriers were calculated to differ by 0.65 eV or more, the measured difference was typically a third of that, so a ranking of metals is the calculation's, and may not hold in real contacts. The 25 electron barriers that were calculated at 0.6 eV or less, with 1.5 eV or more for holes, were 0.5 eV too low on average. About a fifth of the library was added after this comparison: most of its magnets, ordered alloys and semimetals, every crystal of over 24 atoms, and those with Pr, Nd or a noble gas. Eleven electron barriers with those metals, seven of them Cr's, were then 0.77 eV off, or 0.43 without Cr on BN, which was 2.2 eV too low. Three more were stopped unfinished.", "properties": {"electron barrier": {"bar": "missed, with an error in a change of substrate of 0.63 eV, against a bar of 0.40 and 1.31 for predicting no change", "least_change_taken_as_resolved": "0.65 eV"}, "hole barrier": {"bar": "missed, with an error in a change of substrate of 0.80 eV, against a bar of 0.40 and 1.71 for predicting no change", "least_change_taken_as_resolved": "0.8 eV"}}, "failed": {"a barrier's change between two metals on one substrate": "an error of 0.44 eV, against a bar of 0.40 and 0.38 for predicting no change", "work of separation": "an error in a change of 1.04 J/m², against a bar of 0.45 and 0.54 for predicting no change"}}, "warnings": ["Nothing tests how far the two crystals would react in time, or whether this interface could be grown. Other faces, endings or oxygen contents can give very different values."], "caution": "Some of these results are doubtful; see the notes after them.", "substrate": {"formula": "ZnS", "space_group": "P6_3mc", "lattice_lengths_A": [3.796, 3.796, 12.425], "face": "(0001)A", "cells_in_the_ending": 4, "outer_planes_before_relaxing": "S, Zn₄ at 2.3 Å", "on_the_relaxed_bare_face": "each element's outermost atom lies at a depth of 0.0 Å for S and 1.5 Å for Zn", "hse06_gap_eV": 3.44, "r2scan_rvv10_gap_without_spin_orbit_coupling_eV": 2.73, "spin_orbit_coupling_included": true, "bare_ionisation_energy_eV": 6.88, "bare_electron_affinity_eV": 3.44}, "film": {"formula": "TaAs2", "space_group": "C2/m", "lattice_lengths_A": [9.348, 3.406, 7.78], "face": "(100)", "cells_in_the_ending": 1, "outer_planes_before_relaxing": "As, TaAs at 0.4 Å, TaAs at 2.1 Å, As at 2.5 Å", "on_the_relaxed_bare_face": "each element's outermost atom lies at a depth of 0.0 Å for As and 0.8 Å for Ta", "note": "The lattice lengths are the unstrained crystal's, and the bare levels the strained film's.", "bare_work_function_eV": 5.04}, "fit": "4 cells of TaAs₂(100) on 8 of ZnS(0001)A, with [001] along [11-20], in 99.8 Å² and 200 atoms; the film is strained by −2.4% and −3.5% in the plane and +2.1% along its normal", "values": {"electron_barrier_eV": 1.59, "hole_barrier_eV": 1.85, "work_of_separation_J_per_m2": 1.36, "shortest_distance_across_A": 2.38, "interface_dipole_eV": 0.01}, "standard_errors": {}, "definitions": {"electron_barrier_eV": "The substrate's conduction edge less the Fermi level.", "hole_barrier_eV": "The Fermi level less the substrate's valence edge.", "work_of_separation_J_per_m2": "The energy to part the interface into two relaxed slabs, with the film still strained.", "shortest_distance_across_A": "The shortest distance between an atom of the substrate and one of the film.", "interface_dipole_eV": "How far joining raises the film's levels against the substrate's, from where a common vacuum level puts them."}, "search": ["the learned potential PET-MAD, with D3's dispersion, relaxed 32 placings of 2 pairs of endings, and has a work of separation of 1.38 J/m² for this one", "ZnS(0001)A is made neutral by a partly filled outer plane, and ends, before relaxing and in 4 cells of its face, in S, Zn₄ at 2.3 Å", "TaAs₂ ends, before relaxing and in one cell of its face, in As, TaAs at 0.4 Å, TaAs at 2.1 Å, As at 2.5 Å", "this ZnS is the 4H polytype, with four planes of anions to a repeat"], "other_endings": ["in the same DFT with ZnS ending in another arrangement of the same planes, which ranks 0.30 J/m² behind: electron barrier 1.51 eV, hole barrier 1.93 eV, dipole +0.05 eV and work of separation 1.07 J/m², with a bare ionisation energy of 6.92 eV for ZnS and As–S nearest across (its joined cell's furthest atom, of S, moved 3.12 Å; less sure, for a rearranged joined cell, a rearranged bare slab and the start of a reaction or of mixing)"], "bonding": "shortest distance across 2.38 Å (Ta–S, the film's atom first); contacts within 1.17 times their covalent radii and 0.7 Å of both atoms' shortest: Ta–S 4.0 per nm² at 2.38–2.45 Å, As–Zn 5.0 per nm² at 2.47–2.69 Å", "structure": {"cell_A": [[7.592, 0.0, 0.0], [0.0, 13.149, 0.0], [0.0, 0.0, 50.4]], "symbols": "S S S Zn Zn Zn Zn S S S S Zn Zn Zn Zn S S S S Zn Zn Zn Zn S S S S Zn Zn Zn Zn S S S S Zn Zn Zn Zn S S S S Zn Zn Zn Zn S S S S Zn Zn Zn Zn S S S S Zn Zn Zn Zn S S S S Zn Zn Zn Zn S S S S Zn Zn Zn Zn S S S S Zn Zn Zn Zn S S S S Zn Zn Zn Zn S S S S Zn Zn Zn Zn S S S S Zn Zn Zn Zn S S S S Zn Zn Zn Zn S S S S Zn Zn Zn Zn S As As Ta Ta As As As As Ta Ta As As As As Ta Ta As As As As Ta Ta As As As As Ta Ta As As As As Ta Ta As As As As Ta Ta As As As As Ta Ta As As As As Ta Ta As As As As Ta Ta As As As As Ta Ta As As As As Ta Ta As As", "substrate_atoms": 128, "positions_from_the_learned_potential_A": [[1.86, 5.5, 7.11], [3.79, 2.16, 7.11], [5.73, 5.51, 7.11], [7.59, 12.71, 8.05], [5.31, 3.52, 8.05], [7.59, 6.58, 7.99], [2.28, 3.52, 8.05], [7.59, 0.02, 10.31], [5.71, 3.28, 10.31], [7.59, 6.58, 10.34], [1.88, 3.28, 10.31], [5.68, 1.09, 11.09], [3.79, 4.39, 11.11], [1.91, 1.09, 11.1], [7.59, 4.41, 11.09], [5.69, 1.1, 13.43], [3.8, 4.38, 13.43], [1.9, 1.1, 13.43], [0.0, 4.38, 13.43], [0.0, 0.0, 14.21], [5.69, 3.29, 14.21], [0.0, 6.57, 14.21], [1.9, 3.29, 14.21], [0.0, 0.0, 16.53], [5.69, 3.29, 16.53], [0.0, 6.57, 16.53], [1.9, 3.29, 16.53], [1.9, 5.48, 17.31], [3.8, 2.19, 17.31], [5.69, 5.48, 17.31], [0.0, 2.19, 17.31], [1.9, 5.48, 19.64], [3.8, 2.19, 19.64], [5.69, 5.48, 19.64], [0.0, 2.19, 19.64], [0.0, 0.0, 20.42], [5.69, 3.29, 20.42], [0.0, 6.57, 20.42], [1.9, 3.29, 20.42], [0.0, 0.0, 22.74], [5.69, 3.29, 22.74], [0.0, 6.57, 22.74], [1.9, 3.29, 22.74], [5.69, 1.1, 23.52], [3.8, 4.38, 23.52], [1.9, 1.1, 23.52], [0.0, 4.38, 23.52], [5.71, 1.04, 25.85], [3.76, 4.33, 25.83], [1.95, 1.11, 25.9], [0.03, 4.39, 25.85], [0.04, 0.01, 26.64], [5.71, 3.26, 26.51], [0.0, 6.58, 26.68], [1.87, 3.29, 26.75], [0.11, 13.15, 28.97], [5.74, 3.23, 28.81], [0.0, 6.52, 29.02], [1.82, 3.32, 29.14], [1.97, 5.59, 30.09], [3.79, 2.2, 29.4], [5.59, 5.48, 29.42], [7.51, 2.12, 29.9], [4.24, 4.86, 31.24], [5.66, 12.08, 7.11], [7.59, 8.73, 7.11], [1.93, 12.08, 7.11], [3.79, 6.14, 8.05], [1.51, 10.09, 8.05], [3.8, 0.01, 7.99], [6.07, 10.09, 8.05], [3.79, 6.59, 10.31], [1.91, 9.86, 10.31], [3.8, 0.0, 10.34], [5.68, 9.86, 10.31], [1.88, 7.66, 11.09], [7.59, 10.96, 11.11], [5.71, 7.66, 11.1], [3.79, 10.98, 11.09], [1.9, 7.67, 13.43], [0.0, 10.96, 13.43], [5.69, 7.67, 13.43], [3.8, 10.96, 13.43], [3.8, 6.57, 14.21], [1.9, 9.86, 14.21], [3.8, 13.15, 14.21], [5.69, 9.86, 14.21], [3.8, 6.57, 16.53], [1.9, 9.86, 16.53], [3.8, 13.15, 16.53], [5.69, 9.86, 16.53], [5.69, 12.05, 17.31], [0.0, 8.77, 17.31], [1.9, 12.05, 17.31], [3.8, 8.77, 17.31], [5.69, 12.05, 19.64], [0.0, 8.77, 19.64], [1.9, 12.05, 19.64], [3.8, 8.77, 19.64], [3.8, 6.57, 20.42], [1.9, 9.86, 20.42], [3.8, 13.15, 20.42], [5.69, 9.86, 20.42], [3.8, 6.57, 22.74], [1.9, 9.86, 22.74], [3.8, 13.15, 22.74], [5.69, 9.86, 22.74], [1.9, 7.67, 23.52], [0.0, 10.96, 23.52], [5.69, 7.67, 23.52], [3.8, 10.96, 23.52], [1.83, 7.74, 25.84], [0.01, 10.99, 25.83], [5.7, 7.66, 25.83], [3.76, 10.95, 25.89], [3.74, 6.56, 26.4], [1.84, 9.9, 26.75], [3.83, 13.11, 26.73], [5.72, 9.88, 26.55], [3.66, 6.57, 28.66], [1.77, 9.95, 29.12], [3.92, 13.08, 29.13], [5.74, 9.86, 28.85], [5.92, 11.96, 29.85], [7.48, 8.67, 29.95], [1.94, 12.18, 30.08], [3.74, 8.79, 29.2], [4.19, 8.24, 31.37], [3.55, 3.25, 43.29], [0.43, 1.61, 42.95], [5.38, 1.61, 42.58], [1.67, 13.11, 41.25], [6.66, 3.25, 41.03], [3.7, 1.61, 40.61], [1.18, 1.61, 39.15], [5.84, 3.25, 38.71], [3.22, 3.25, 38.57], [7.04, 1.61, 37.06], [4.41, 1.62, 36.89], [1.5, 3.21, 36.51], [6.59, 3.27, 34.97], [3.59, 1.62, 34.56], [0.96, 1.56, 34.37], [4.84, 13.14, 32.99], [2.21, 3.16, 32.78], [6.75, 1.66, 32.21], [3.55, 6.53, 43.29], [0.43, 4.89, 42.95], [5.38, 4.89, 42.58], [1.67, 3.25, 41.25], [6.66, 6.54, 41.03], [3.7, 4.9, 40.61], [1.18, 4.9, 39.15], [5.84, 6.54, 38.71], [3.22, 6.54, 38.57], [7.06, 4.9, 37.05], [4.45, 4.9, 36.91], [1.51, 6.55, 36.51], [6.63, 6.53, 34.95], [3.68, 4.92, 34.62], [1.09, 4.87, 34.49], [4.85, 3.28, 32.98], [2.0, 6.5, 32.56], [6.88, 4.92, 32.58], [3.55, 9.82, 43.29], [0.43, 8.18, 42.95], [5.38, 8.18, 42.58], [1.67, 6.54, 41.25], [6.66, 9.82, 41.03], [3.7, 8.19, 40.61], [1.18, 8.18, 39.15], [5.84, 9.83, 38.71], [3.22, 9.83, 38.57], [7.06, 8.19, 37.06], [4.44, 8.17, 36.91], [1.5, 9.85, 36.49], [6.58, 9.8, 35.0], [3.66, 8.16, 34.63], [1.06, 8.2, 34.42], [4.86, 6.55, 32.93], [2.19, 9.94, 32.76], [6.96, 8.19, 32.36], [3.55, 13.11, 43.29], [0.43, 11.47, 42.95], [5.38, 11.47, 42.58], [1.67, 9.83, 41.25], [6.66, 13.11, 41.03], [3.7, 11.47, 40.61], [1.18, 11.47, 39.15], [5.84, 13.11, 38.71], [3.22, 13.12, 38.57], [7.04, 11.47, 37.06], [4.41, 11.46, 36.9], [1.48, 13.12, 36.48], [6.49, 13.12, 35.02], [3.58, 11.49, 34.58], [0.95, 11.51, 34.41], [4.84, 9.82, 33.02], [2.18, 13.04, 32.48], [6.65, 11.47, 32.21]], "relaxed_positions_A": [[1.86, 5.5, 7.11], [3.79, 2.16, 7.11], [5.73, 5.51, 7.11], [7.59, 12.71, 8.05], [5.31, 3.52, 8.05], [7.59, 6.58, 7.99], [2.28, 3.52, 8.05], [7.59, 0.02, 10.31], [5.71, 3.28, 10.31], [7.59, 6.58, 10.34], [1.88, 3.28, 10.31], [5.68, 1.09, 11.09], [3.79, 4.39, 11.11], [1.91, 1.09, 11.1], [7.59, 4.41, 11.09], [5.69, 1.1, 13.43], [3.8, 4.38, 13.43], [1.9, 1.1, 13.43], [0.0, 4.38, 13.43], [0.0, 0.0, 14.21], [5.69, 3.29, 14.21], [0.0, 6.57, 14.21], [1.9, 3.29, 14.21], [0.0, 0.0, 16.53], [5.69, 3.29, 16.53], [0.0, 6.57, 16.53], [1.9, 3.29, 16.53], [1.9, 5.48, 17.31], [3.8, 2.19, 17.31], [5.69, 5.48, 17.31], [0.0, 2.19, 17.31], [1.9, 5.48, 19.64], [3.8, 2.19, 19.64], [5.69, 5.48, 19.64], [0.0, 2.19, 19.64], [0.0, 0.0, 20.42], [5.69, 3.29, 20.42], [0.0, 6.57, 20.42], [1.9, 3.29, 20.42], [0.0, 0.0, 22.74], [5.69, 3.29, 22.74], [0.0, 6.57, 22.74], [1.9, 3.29, 22.74], [5.69, 1.1, 23.52], [3.8, 4.38, 23.52], [1.9, 1.1, 23.52], [0.0, 4.38, 23.52], [5.71, 1.06, 25.86], [3.77, 4.35, 25.83], [1.95, 1.12, 25.89], [0.02, 4.4, 25.85], [0.05, 0.01, 26.65], [5.71, 3.27, 26.53], [-0.0, 6.58, 26.67], [1.87, 3.31, 26.72], [0.11, 13.14, 28.97], [5.73, 3.27, 28.83], [-0.0, 6.53, 29.0], [1.84, 3.35, 29.1], [1.98, 5.61, 30.02], [3.8, 2.21, 29.4], [5.6, 5.51, 29.51], [7.55, 2.14, 29.82], [4.24, 4.96, 31.38], [5.66, 12.08, 7.11], [7.59, 8.73, 7.11], [1.93, 12.08, 7.11], [3.79, 6.14, 8.05], [1.51, 10.09, 8.05], [3.8, 0.01, 7.99], [6.07, 10.09, 8.05], [3.79, 6.59, 10.31], [1.91, 9.86, 10.31], [3.8, 0.0, 10.34], [5.68, 9.86, 10.31], [1.88, 7.66, 11.09], [7.59, 10.96, 11.11], [5.71, 7.66, 11.1], [3.79, 10.98, 11.09], [1.9, 7.67, 13.43], [0.0, 10.96, 13.43], [5.69, 7.67, 13.43], [3.8, 10.96, 13.43], [3.8, 6.57, 14.21], [1.9, 9.86, 14.21], [3.8, 13.15, 14.21], [5.69, 9.86, 14.21], [3.8, 6.57, 16.53], [1.9, 9.86, 16.53], [3.8, 13.15, 16.53], [5.69, 9.86, 16.53], [5.69, 12.05, 17.31], [0.0, 8.77, 17.31], [1.9, 12.05, 17.31], [3.8, 8.77, 17.31], [5.69, 12.05, 19.64], [0.0, 8.77, 19.64], [1.9, 12.05, 19.64], [3.8, 8.77, 19.64], [3.8, 6.57, 20.42], [1.9, 9.86, 20.42], [3.8, 13.15, 20.42], [5.69, 9.86, 20.42], [3.8, 6.57, 22.74], [1.9, 9.86, 22.74], [3.8, 13.15, 22.74], [5.69, 9.86, 22.74], [1.9, 7.67, 23.52], [0.0, 10.96, 23.52], [5.69, 7.67, 23.52], [3.8, 10.96, 23.52], [1.84, 7.73, 25.84], [0.02, 10.99, 25.84], [5.7, 7.67, 25.83], [3.78, 10.95, 25.88], [3.74, 6.58, 26.43], [1.86, 9.91, 26.74], [3.82, 13.12, 26.71], [5.72, 9.88, 26.58], [3.69, 6.6, 28.71], [1.82, 9.96, 29.09], [3.87, 13.1, 29.1], [5.77, 9.88, 28.88], [5.85, 12.02, 29.82], [7.55, 8.7, 29.91], [1.92, 12.18, 30.15], [3.78, 8.81, 29.32], [4.27, 8.24, 31.51], [3.75, 3.27, 43.39], [0.63, 1.63, 43.05], [5.58, 1.63, 42.68], [1.87, 13.14, 41.35], [6.86, 3.27, 41.13], [3.9, 1.63, 40.71], [1.38, 1.63, 39.25], [6.04, 3.27, 38.81], [3.42, 3.28, 38.67], [7.23, 1.64, 37.15], [4.6, 1.64, 36.98], [1.69, 3.26, 36.59], [6.79, 3.29, 35.03], [3.76, 1.65, 34.67], [1.15, 1.58, 34.51], [5.04, 13.14, 33.14], [2.26, 3.1, 32.71], [6.64, 1.63, 32.06], [3.75, 6.56, 43.39], [0.63, 4.92, 43.05], [5.58, 4.91, 42.68], [1.87, 3.27, 41.35], [6.86, 6.56, 41.13], [3.9, 4.92, 40.71], [1.38, 4.92, 39.25], [6.04, 6.56, 38.81], [3.42, 6.56, 38.67], [7.23, 4.91, 37.12], [4.62, 4.93, 36.98], [1.7, 6.56, 36.6], [6.82, 6.56, 35.04], [3.83, 4.96, 34.69], [1.25, 4.9, 34.53], [4.97, 3.33, 33.05], [1.75, 6.6, 32.51], [7.05, 4.92, 32.54], [3.75, 9.84, 43.39], [0.63, 8.2, 43.05], [5.58, 8.2, 42.68], [1.87, 6.56, 41.35], [6.86, 9.84, 41.13], [3.9, 8.21, 40.71], [1.38, 8.21, 39.25], [6.04, 9.85, 38.81], [3.42, 9.85, 38.67], [7.24, 8.21, 37.14], [4.62, 8.19, 37.0], [1.69, 9.86, 36.61], [6.75, 9.83, 35.08], [3.82, 8.15, 34.72], [1.23, 8.24, 34.5], [5.07, 6.57, 33.01], [2.17, 10.01, 32.69], [7.15, 8.16, 32.32], [3.75, 13.13, 43.39], [0.63, 11.49, 43.05], [5.58, 11.49, 42.68], [1.87, 9.85, 41.35], [6.86, 13.13, 41.13], [3.9, 11.49, 40.71], [1.38, 11.49, 39.25], [6.04, 13.14, 38.81], [3.42, 13.14, 38.67], [7.23, 11.49, 37.16], [4.6, 11.48, 36.99], [1.67, 13.14, 36.6], [6.71, 13.14, 35.12], [3.73, 11.47, 34.71], [1.13, 11.52, 34.55], [4.92, 9.85, 33.14], [2.33, 13.0, 32.58], [6.66, 11.41, 32.15]], "largest_force_eV_per_A": 0.067}, "notes_on_the_results": {"known_limit": "Against measurements of liquid metals on crystals with a gap, this method's works of separation did worse than predicting no change. They are those of ideal, clean faces, and can be many times the measured ones, above all on diamond, SiC and nitrides. ", "warnings": ["ZnS's bare levels, and so the dipole, are those of its partly filled plane, and may be far from a real surface's. So may the line-up, where the crystals hardly bond.", "TaAs₂ has few states at its Fermi level, which its faces, strain or doping can therefore move, and it's calculated without spin–orbit coupling.", "The joined cell has rearranged, moving an atom of S in ZnS by 4.4 Å, and another search could end elsewhere.", "Alone, the slab of ZnS has rearranged, moving an atom of S by 2.3 Å. Its bare levels are that slab's, and the work is measured against it."]}, "run_times": ["structure search with the learned potential PET-MAD and D3 (200 atoms): 560 s on 16 vCPUs (AMD EPYC).", "r²SCAN+rVV10 potentials and edges of a bulk crystal in our DFT code (8 atoms): 7 s on 16 vCPUs (AMD EPYC).", "HSE06 band edges of a bulk crystal in our DFT code (8 atoms): 20 s on 16 vCPUs (Intel Xeon).", "r²SCAN+rVV10 relaxation of a slab in our DFT code, 5 runs (72 to 200 atoms): 66 to 3,350 s each on 16 vCPUs (AMD EPYC, Intel Xeon).", "r²SCAN+rVV10 single point of a slab in our DFT code, 4 runs (128 to 200 atoms): 145 to 879 s each on 60 vCPUs (AMD EPYC, Intel Xeon).", "r²SCAN+rVV10 single point of a slab in our DFT code (72 atoms): 153 s on 16 vCPUs (AMD EPYC)."]}